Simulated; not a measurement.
{"subject": "Diffusion of Si in place of Ni, with one Ni vacancy, along the Σ5 (210)[001] symmetric tilt boundary of NiAl (CsCl type)", "series": ["Vacancies, alone or with a guest, diffusing along the Σ5 (210)[001] symmetric tilt boundary of NiAl (CsCl type), in which the moving element changes", "Diffusion of Si in place of Ni, with one Ni vacancy, along grain boundaries of NiAl (CsCl type), in which the boundary changes"], "method": "Plane-wave PAW r²SCAN, at a cutoff of 480 eV, with no spin–orbit coupling, zero-point energy, tunnelling or entropy. The periodic cell has 176 sites and one defect, 8.6 Å from its images. Its size is fixed, as are the atoms at its second boundary, 14.4 Å away. The perfect crystal's cell has 128 sites, and meshes that are about as dense. A learned potential proposed the defect's forms and the hops between them, some of several atoms at once, within about 4.5 Å of the boundary. An optimiser of ours then relaxed on r²SCAN's forces the forms that might be lowest, and the forms and saddles of the lowest routes, aiming at 0.03 eV/Å, on 5 k-points and with a Gaussian smearing of 0.25 eV. Those runs had no spin. It passed by those of the host's hops that the potential, corrected by the case's DFT results, put about 0.3 eV or more under their route's top. Hops in which atoms pass from site to site in a ring round the cell, or that take an antisite about half its width from the rest of the defect, were left out. Each relaxed hop was traced from end to end, in steps that move no atom by more than about 1 Å, so a short one may have no points but its ends and its top. No frequencies were calculated. Each energy is a single point on 27 k-points, with a search for lower electronic states, extrapolated from a smearing of 0.15 eV. There the program solves a few k-points and interpolates to the rest, and the search's trials take a coarser mesh. The other methods are such single points on r²SCAN's deciding structures, on 27 k-points, scaled to their own volume of NiAl: PBEsol (360 eV, lengths × 0.9993) and RPBE (360 eV, lengths × 1.0186). Lengths, charges and moments are r²SCAN's. A route is a chain of hops that carries Si on without end, at least partly along the named direction, and its migration barrier is its highest point over that defect's lowest form. A guest and its vacancy or extra atom travel together, within about half the cell's width, so routes on which they part are left out. Of the host's atoms only Ni was sent from site to site, so forms and routes with antisites weren't sought, though any that turned up count. They could raise or lower the barrier. Each migration barrier counts from the lowest state in its own cell, so where the boundary binds the mover it can have a higher one than the crystal and still carry more.", "known_errors": "In random cases without a gap, a second search, twice as hard and on another potential, changed the easiest direction's value by 0.03 eV on average (2% of the mean value), and by over 0.1 eV in 4 of 32, and the other direction's by 0.02 eV on average (1% of the mean value), and by over 0.1 eV in 3 of 32. In tests, mostly of metals' grain boundaries, a new search in a cell of about twice the area changed the easiest direction's value by 0.15 eV on average (8% of the mean value), and by over 0.1 eV in 7 of 12, and the other direction's by 0.13 eV on average (6% of the mean value), and by over 0.1 eV in 3 of 11. One ordered boundary or interface at 0 K isn't a real one, which is more disordered and has many routes. ", "lab_check": "Too few measurements could be compared to pass or fail our migration barriers in conducting compounds. The mean error of r²SCAN was 1.56 eV for 3 loosely measured activation energies of guests in films of TiN (205% of their size, with all of ours too high). Such measurements disagree widely, and a film may have open gaps between its grains.", "clean_boundary": {"method": "r²SCAN", "crystal": "CsCl type", "sigma": 5, "disorientation_deg": 36.87, "energy_J_m2": 1.189, "excess_volume_A": 0.34, "work_of_separation_J_m2": 3.28, "roomiest_hole_radius_A": 1.98, "roomiest_hole_radius_in_the_bulk_A": 1.6, "repeat_in_coincidence_cells": 1, "found_by": "A search of 932 trials on interatomic potentials, ranked by the learned PET-MAD, varied the grains' slide, the boundary's number of atoms and its repeat, at the crystal's composition. r²SCAN relaxed the lowest candidates, and this is the lowest of those that ended soundly, or the simplest that ties with it."}, "doubts": ["At the boundary a lone Ni vacancy's lowest route passes through antisites in r²SCAN. Those weren't sought systematically beside the guest, so the guest's barrier may be too high, and its values don't compare with that vacancy's.", "Some of these results are doubtful; see the notes after them."], "in_the_perfect_crystal": [{"defect": "Si in place of Ni, with one Ni vacancy", "searched": {"PET-MAD": {"starts": 20, "forms": 7, "paths": 30}, "r²SCAN": {"forms": 6, "paths": 3, "further_tops_looked_at": 1}}, "forms": [{"form": "A", "Si": {"neighbours_A": {"Ni": [2.33, 2.38, 2.38, 2.41, 2.41, 2.44], "Al": [2.57, 2.73, 2.73, 2.86, 2.92]}, "next_atom_beyond_those_A": 3.11, "Voronoi_volume_A3": 12.3, "from_the_nearest_Ni_site_A": 2.32}, "antisites": ["Al on Ni, 4.0 Å from the empty site", "Si on Al, 2.5 Å from the empty site"], "element_of_the_empty_site": "Ni", "emptiest_Ni_site_before_it_was_emptied": {"neighbours_A": {"Al": [2.48, 2.48, 2.48, 2.48, 2.48, 2.48, 2.48, 2.48], "Ni": [2.86, 2.86, 2.86, 2.86, 2.86, 2.86]}, "next_atom_beyond_those_A": 4.05, "Voronoi_volume_A3": 11.7}, "nearest_atom_to_that_site_now_A": 0.08, "Si_to_that_A": 2.65, "host_atoms_well_off_their_sites": 1, "over_the_lowest_form_eV": {"r²SCAN": 0.0}}, {"form": "B", "Si": {"neighbours_A": {"Al": [2.56, 2.56, 2.57, 2.57, 2.58, 2.58, 2.6, 2.6], "Ni": [2.77, 2.77, 2.78, 2.8, 2.9, 2.9]}, "next_atom_beyond_those_A": 4.0, "Voronoi_volume_A3": 12.6, "from_the_nearest_Ni_site_A": 0.06, "Bader_charge_e": -1.73}, "emptiest_Ni_site_before_it_was_emptied": {"neighbours_A": {"Al": [2.48, 2.48, 2.48, 2.48, 2.48, 2.48, 2.48, 2.48], "Ni": [2.86, 2.86, 2.86, 2.86, 2.86, 2.86]}, "next_atom_beyond_those_A": 4.05, "Voronoi_volume_A3": 11.7}, "nearest_atom_to_that_site_now_A": 2.36, "Si_to_that_A": 3.99, "over_the_lowest_form_eV": {"r²SCAN": 0.19}}, {"form": "C", "Si": {"neighbours_A": {"Ni": [2.32, 2.38, 2.38, 2.38, 2.38, 2.39], "Al": [2.61, 2.75, 2.82, 2.82]}, "next_atom_beyond_those_A": 2.98, "Voronoi_volume_A3": 12.3, "from_the_nearest_Ni_site_A": 2.34, "Bader_charge_e": -0.17}, "antisites": ["Al on Ni, 2.9 Å from the empty site", "Si on Al, 2.5 Å from the empty site"], "element_of_the_empty_site": "Ni", "emptiest_Ni_site_before_it_was_emptied": {"neighbours_A": {"Al": [2.48, 2.48, 2.48, 2.48, 2.48, 2.48, 2.48, 2.48], "Ni": [2.86, 2.86, 2.86, 2.86, 2.86, 2.86]}, "next_atom_beyond_those_A": 4.05, "Voronoi_volume_A3": 11.7}, "nearest_atom_to_that_site_now_A": 0.06, "Si_to_that_A": 2.63, "host_atoms_well_off_their_sites": 1, "over_the_lowest_form_eV": {"r²SCAN": 0.25}}], "main_hops": [{"hop": 1, "between_forms": ["B", "A"], "atoms_that_move_A": [["Si", 2.31], ["Al", 2.29]], "Si_at_the_top": {"neighbours_A": {"Ni": [2.33, 2.43, 2.43, 2.95, 2.98], "Al": [2.46, 2.46, 2.46, 2.57, 2.8, 2.91, 2.91]}, "next_atom_beyond_those_A": 3.35, "Voronoi_volume_A3": 12.9}, "top_over_its_two_ends_eV": {"r²SCAN": [0.95, 1.14]}, "top_over_the_lowest_form_eV": {"r²SCAN": 1.14}}, {"hop": 2, "between_forms": ["A", "C"], "atoms_that_move_A": [["Ni", 2.85]], "Ni_at_the_top": {"neighbours_A": {"Si": [2.08], "Al": [2.26, 2.3, 2.5], "Ni": [2.71]}, "next_atom_beyond_those_A": 2.74, "Voronoi_volume_A3": 14.8}, "top_over_its_two_ends_eV": {"r²SCAN": [2.18, 1.92]}, "top_over_the_lowest_form_eV": {"r²SCAN": 2.18}}], "lowest_route_in_any_direction": {"hops_in_a_repeat": 14, "repeat_A": 5.73, "highest_hop": 2, "migration_barrier_eV": {"r²SCAN": 2.18, "PBEsol": 2.05, "RPBE": 1.81}}}], "at_the_boundary": [{"defect": "Si in place of Ni, with one Ni vacancy", "searched": {"PET-MAD": {"starts": 114, "forms": 145, "paths": 716}, "r²SCAN": {"forms": 16, "paths": 8, "further_tops_looked_at": 4}}, "forms": [{"form": "A", "Si": {"height_A": 0.93, "neighbours_A": {"Ni": [2.26, 2.33, 2.34, 2.49], "Al": [2.5, 2.67, 2.78, 2.81, 2.84, 2.84, 2.98]}, "next_atom_beyond_those_A": 3.74, "Voronoi_volume_A3": 13.0, "from_the_nearest_Ni_site_A": 2.23, "Bader_charge_e": -0.69}, "antisites": ["Al on Ni, 2.5 Å from the empty site", "Si on Al, 2.4 Å from the empty site"], "element_of_the_empty_site": "Ni", "emptiest_Ni_site_before_it_was_emptied": {"height_A": 1.6, "neighbours_A": {"Al": [2.37, 2.37, 2.43, 2.43, 2.44, 2.44], "Ni": [2.48, 2.48, 2.68, 2.76, 2.86, 2.86]}, "next_atom_beyond_those_A": 3.4, "Voronoi_volume_A3": 11.3}, "nearest_atom_to_that_site_now_A": 1.92, "Si_to_that_A": 2.66, "host_atoms_well_off_their_sites": 1, "over_the_lowest_form_eV": {"r²SCAN": 0.0}}, {"form": "B", "Si": {"height_A": 2.43, "neighbours_A": {"Ni": [2.32, 2.34, 2.37, 2.37, 2.44, 2.45], "Al": [2.62, 2.65, 2.7, 2.71]}, "next_atom_beyond_those_A": 3.14, "Voronoi_volume_A3": 12.4, "from_the_nearest_Ni_site_A": 2.14}, "antisites": ["Al on Ni, 4.9 Å from the empty site", "Si on Al, 2.5 Å from the empty site"], "element_of_the_empty_site": "Ni", "emptiest_Ni_site_before_it_was_emptied": {"height_A": 0.35, "neighbours_A": {"Al": [2.4, 2.4, 2.42, 2.42, 2.57, 2.64], "Ni": [2.48, 2.48, 2.67, 2.86, 2.86, 2.96]}, "next_atom_beyond_those_A": 3.85, "Voronoi_volume_A3": 12.1}, "nearest_atom_to_that_site_now_A": 0.25, "Si_to_that_A": 2.74, "host_atoms_well_off_their_sites": 1, "over_the_lowest_form_eV": {"r²SCAN": 0.03}}, {"form": "C", "Si": {"height_A": 0.23, "neighbours_A": {"Ni": [2.29, 2.29, 2.68, 2.74, 2.74], "Al": [2.56, 2.56, 2.56, 2.68, 2.68, 2.8]}, "next_atom_beyond_those_A": 3.66, "Voronoi_volume_A3": 13.1, "from_the_nearest_Ni_site_A": 0.23}, "emptiest_Ni_site_before_it_was_emptied": {"height_A": 2.74, "neighbours_A": {"Al": [2.48, 2.48, 2.49, 2.49, 2.51, 2.51, 2.56, 2.56], "Ni": [2.67, 2.78, 2.86, 2.86, 2.87, 2.9]}, "next_atom_beyond_those_A": 3.92, "Voronoi_volume_A3": 11.9}, "nearest_atom_to_that_site_now_A": 2.41, "Si_to_that_A": 2.87, "over_the_lowest_form_eV": {"r²SCAN": 0.07}}, {"form": "D", "Si": {"height_A": 0.27, "neighbours_A": {"Ni": [2.27, 2.31, 2.54, 2.69, 2.7], "Al": [2.49, 2.57, 2.58, 2.65, 2.73, 2.84]}, "next_atom_beyond_those_A": 3.13, "Voronoi_volume_A3": 12.6, "from_the_nearest_Ni_site_A": 0.31, "Bader_charge_e": -0.95}, "emptiest_Ni_site_before_it_was_emptied": {"height_A": 1.6, "neighbours_A": {"Al": [2.37, 2.37, 2.43, 2.43, 2.44, 2.44], "Ni": [2.48, 2.48, 2.68, 2.76, 2.86, 2.86]}, "next_atom_beyond_those_A": 3.4, "Voronoi_volume_A3": 11.3}, "nearest_atom_to_that_site_now_A": 2.28, "Si_to_that_A": 4.89, "over_the_lowest_form_eV": {"r²SCAN": 0.16}}, {"form": "E", "Si": {"height_A": 0.76, "neighbours_A": {"Ni": [2.28, 2.31, 2.38, 2.43, 2.45], "Al": [2.54, 2.76]}, "next_atom_beyond_those_A": 2.87, "Voronoi_volume_A3": 13.1, "from_the_nearest_Ni_site_A": 2.36}, "antisites": ["Al on Ni, 4.7 Å from the empty site", "Si on Al, 3.8 Å from the empty site"], "element_of_the_empty_site": "Ni", "emptiest_Ni_site_before_it_was_emptied": {"height_A": 1.6, "neighbours_A": {"Al": [2.37, 2.37, 2.43, 2.43, 2.44, 2.44], "Ni": [2.48, 2.48, 2.68, 2.76, 2.86, 2.86]}, "next_atom_beyond_those_A": 3.4, "Voronoi_volume_A3": 11.3}, "nearest_atom_to_that_site_now_A": 0.17, "Si_to_that_A": 2.49, "host_atoms_well_off_their_sites": 1, "over_the_lowest_form_eV": {"r²SCAN": 0.42}}, {"form": "F", "Si": {"height_A": 1.51, "neighbours_A": {"Ni": [2.38, 2.39, 2.53], "Al": [2.45, 2.53, 2.53, 2.57, 2.6, 2.84]}, "next_atom_beyond_those_A": 2.99, "Voronoi_volume_A3": 13.2, "from_the_nearest_Ni_site_A": 0.62}, "emptiest_Ni_site_before_it_was_emptied": {"height_A": 2.74, "neighbours_A": {"Al": [2.48, 2.48, 2.49, 2.49, 2.51, 2.51, 2.56, 2.56], "Ni": [2.67, 2.78, 2.86, 2.86, 2.87, 2.9]}, "next_atom_beyond_those_A": 3.92, "Voronoi_volume_A3": 11.9}, "nearest_atom_to_that_site_now_A": 1.86, "Si_to_that_A": 4.38, "over_the_lowest_form_eV": {"r²SCAN": 1.18}}, {"form": "G", "Si": {"height_A": 1.48, "neighbours_A": {"Al": [2.43, 2.53, 2.54, 2.59, 2.6, 2.62, 2.63], "Ni": [2.58, 2.76, 2.82, 2.87]}, "next_atom_beyond_those_A": 3.61, "Voronoi_volume_A3": 13.5, "from_the_nearest_Ni_site_A": 0.22, "Bader_charge_e": -2.0}, "emptiest_Ni_site_before_it_was_emptied": {"height_A": 2.74, "neighbours_A": {"Al": [2.48, 2.48, 2.49, 2.49, 2.51, 2.51, 2.56, 2.56], "Ni": [2.67, 2.78, 2.86, 2.86, 2.87, 2.9]}, "next_atom_beyond_those_A": 3.92, "Voronoi_volume_A3": 11.9}, "nearest_atom_to_that_site_now_A": 2.41, "Si_to_that_A": 2.99, "over_the_lowest_form_eV": {"r²SCAN": 1.35}}, {"form": "H", "Si": {"height_A": 2.56, "neighbours_A": {"Ni": [2.35, 2.75, 2.77, 2.91, 3.18], "Al": [2.55, 2.55, 2.58, 2.58, 2.65, 2.65, 2.66, 2.66]}, "next_atom_beyond_those_A": 3.81, "Voronoi_volume_A3": 13.0, "from_the_nearest_Ni_site_A": 0.2, "Bader_charge_e": -1.61}, "emptiest_Ni_site_before_it_was_emptied": {"height_A": 1.62, "neighbours_A": {"Al": [2.39, 2.42, 2.42, 2.45, 2.45, 2.47, 2.47], "Ni": [2.75, 2.78, 2.86, 2.86, 2.96]}, "next_atom_beyond_those_A": 3.73, "Voronoi_volume_A3": 12.1}, "nearest_atom_to_that_site_now_A": 2.33, "Si_to_that_A": 2.79, "over_the_lowest_form_eV": {"r²SCAN": 1.37}}, {"form": "I", "Si": {"height_A": 1.49, "neighbours_A": {"Al": [2.43, 2.49, 2.56, 2.59, 2.59, 2.61, 2.67], "Ni": [2.54, 2.65, 2.86, 2.89]}, "next_atom_beyond_those_A": 3.51, "Voronoi_volume_A3": 13.5, "from_the_nearest_Ni_site_A": 0.24, "Bader_charge_e": -1.99}, "emptiest_Ni_site_before_it_was_emptied": {"height_A": 1.62, "neighbours_A": {"Al": [2.39, 2.42, 2.42, 2.45, 2.45, 2.47, 2.47], "Ni": [2.75, 2.78, 2.86, 2.86, 2.96]}, "next_atom_beyond_those_A": 3.73, "Voronoi_volume_A3": 12.1}, "nearest_atom_to_that_site_now_A": 2.32, "Si_to_that_A": 3.03, "over_the_lowest_form_eV": {"r²SCAN": 1.46}}], "main_hops": [{"hop": 1, "between_forms": ["A", "one that isn't listed"], "atoms_that_move_A": [["Si", 2.6], ["Al", 2.42]], "Si_at_the_top": {"height_A": 0.33, "neighbours_A": {"Ni": [2.17, 2.17, 2.23, 2.28], "Al": [2.33, 2.34, 2.36]}, "next_atom_beyond_those_A": 2.96, "Voronoi_volume_A3": 11.7, "Bader_charge_e": -0.93}, "top_over_the_lowest_form_eV": {"r²SCAN": 1.44}}, {"hop": 2, "between_forms": ["E", "D"], "atoms_that_move_A": [["Si", 3.77], ["Al", 2.44]], "Si_at_the_top": {"height_A": 0.16, "neighbours_A": {"Ni": [2.16, 2.21, 2.27, 2.34], "Al": [2.29, 2.44, 2.47, 2.7]}, "next_atom_beyond_those_A": 2.9, "Voronoi_volume_A3": 11.8}, "top_over_its_two_ends_eV": {"r²SCAN": [1.07, 1.33]}, "top_over_the_lowest_form_eV": {"r²SCAN": 1.48}}, {"hop": 3, "between_forms": ["G", "H"], "atoms_that_move_A": [["Si", 3.0]], "Si_at_the_top": {"height_A": 1.55, "neighbours_A": {"Al": [2.34, 2.4, 2.42, 2.6, 2.67], "Ni": [2.44, 2.59]}, "next_atom_beyond_those_A": 3.1, "Voronoi_volume_A3": 15.1, "Bader_charge_e": -1.84}, "top_over_its_two_ends_eV": {"r²SCAN": [1.16, 1.14]}, "top_over_the_lowest_form_eV": {"r²SCAN": 2.51}}, {"hop": 4, "between_forms": ["F", "G"], "atoms_that_move_A": [["Ni", 2.93]], "Ni_at_the_top": {"height_A": 2.1, "neighbours_A": {"Al": [2.25, 2.32, 2.36, 2.65], "Si": [2.41], "Ni": [2.63, 2.7, 2.72]}, "next_atom_beyond_those_A": 2.96, "Voronoi_volume_A3": 14.5}, "top_over_its_two_ends_eV": {"r²SCAN": [1.51, 1.33]}, "top_over_the_lowest_form_eV": {"r²SCAN": 2.68}}, {"hop": 5, "between_forms": ["one that isn't listed", "I"], "atoms_that_move_A": [["Ni", 3.08]], "Ni_at_the_top": {"height_A": 0.64, "neighbours_A": {"Al": [2.19, 2.26, 2.4, 2.46], "Ni": [2.41, 2.48, 2.6]}, "next_atom_beyond_those_A": 2.9, "Voronoi_volume_A3": 13.3}, "top_over_the_lowest_form_eV": {"r²SCAN": 2.68}}, {"hop": 6, "between_forms": ["F", "I"], "atoms_that_move_A": [["Ni", 2.83]], "Ni_at_the_top": {"height_A": 1.86, "neighbours_A": {"Al": [2.24, 2.28, 2.29, 2.46, 2.54, 2.91], "Ni": [2.71, 2.85, 2.86]}, "next_atom_beyond_those_A": 3.47, "Voronoi_volume_A3": 14.0, "Bader_charge_e": -1.98}, "top_over_its_two_ends_eV": {"r²SCAN": [1.52, 1.23]}, "top_over_the_lowest_form_eV": {"r²SCAN": 2.69}}], "lowest_route_along_[001]": {"hops_in_a_repeat": 6, "repeat_A": {"[001]": 2.86, "[1-20]": 0.0}, "highest_hop": 2, "migration_barrier_eV": {"r²SCAN": 1.48, "PBEsol": 1.55, "RPBE": 1.31}}, "lowest_route_along_[1-20]": {"hops_in_a_repeat": 11, "repeat_A": {"[001]": 0.0, "[1-20]": 6.4}, "highest_hop": 6, "migration_barrier_eV": {"r²SCAN": 2.69, "PBEsol": 2.58, "RPBE": 2.34}}}], "result": {"in the perfect crystal": {"migration_barrier_eV": {"r²SCAN": 2.18, "PBEsol": 2.05, "RPBE": 1.81}}, "along [001]": {"migration_barrier_eV": {"r²SCAN": 1.48, "PBEsol": 1.55, "RPBE": 1.31}}, "along [1-20]": {"migration_barrier_eV": {"r²SCAN": 2.69, "PBEsol": 2.58, "RPBE": 2.34}}, "segregation_energy_eV_negative_if_bound": {"r²SCAN": -1.44, "PBEsol": -1.42, "RPBE": -1.34}, "easiest_top_over_the_lowest_state_in_the_perfect_crystal_eV": {"r²SCAN": 0.05, "PBEsol": 0.13, "RPBE": -0.03}, "easiest_direction_less_the_perfect_crystal_eV": {"r²SCAN": -0.69, "PBEsol": -0.5, "RPBE": -0.5}, "agreement": "The methods agree on the sign. In r²SCAN, PBEsol and RPBE the migration barrier is lower along the boundary. They span 0.19 eV, or 28% of the largest.", "with_the_segregation_energy_counted": {"about": "That difference plus the segregation energy is the change in the activation energy of the flux that this defect carries, while it's dilute and in equilibrium with the perfect crystal. A strongly bound one soon fills its sites, and then gains less. Another defect may carry more.", "easiest_direction_less_the_perfect_crystal_eV": {"r²SCAN": -2.13, "PBEsol": -1.92, "RPBE": -1.84}, "agreement": "The methods agree on the sign. In r²SCAN, PBEsol and RPBE that flux has a lower activation energy along the boundary. They span 0.29 eV, or 14% of the largest."}, "log10_rates": {"about": "The common logarithm of (kT/h) exp(−E/kT), per second, with that migration barrier as E. The prefactor is assumed, and entropies and correlation are left out, so it may be off by a few powers of ten. It's for a defect that is already there.", "at_100_C": {"easiest direction": {"r²SCAN": -7.1, "PBEsol": -8.0, "RPBE": -4.8, "spread": 3.2}, "perfect crystal": {"r²SCAN": -16.6, "PBEsol": -14.8, "RPBE": -11.6, "spread": 5.0}}, "at_400_C": {"easiest direction": {"r²SCAN": 2.1, "PBEsol": 1.5, "RPBE": 3.3, "spread": 1.8}, "perfect crystal": {"r²SCAN": -3.2, "PBEsol": -2.2, "RPBE": -0.4, "spread": 2.8}}}}, "structures": {"of": "Si in place of Ni, with one Ni vacancy, at the boundary, relaxed in r²SCAN", "cell_A": [[5.7275, 6.4036, 0.0], [-5.7275, 6.4036, 0.0], [0.0, 0.0, 28.8485]], "boundary_at_z_A": 14.42, "symbols": "Al Al Al Al Al Al Al Al Al Al Al Al Ni Ni Ni Ni Ni Ni Ni Ni Ni Ni Ni Ni Al Al Al Al Al Al Al Al Al Al Al Al Al Al Al Al Al Al Al Al Al Al Al Al Al Al Al Al Al Al Al Al Al Al Al Al Al Al Al Al Al Al Al Al Al Al Al Al Al Al Al Al Al Al Al Al Al Al Al Al Al Al Al Al Al Al Al Al Al Al Al Al Al Al Al Al Ni Ni Ni Ni Ni Ni Ni Ni Ni Ni Ni Ni Ni Ni Ni Ni Ni Ni Ni Ni Ni Ni Ni Ni Ni Ni Ni Ni Ni Ni Ni Ni Ni Ni Ni Ni Ni Ni Ni Ni Ni Ni Ni Ni Ni Ni Ni Ni Ni Ni Ni Ni Ni Ni Ni Ni Ni Ni Ni Ni Ni Ni Ni Ni Ni Ni Ni Ni Ni Ni Ni Ni Ni Ni Si", "lowest_form_A": [[-2.15, 10.8, 0.75], [-2.15, 8.12, 1.89], [-0.72, 8.63, 28.1], [0.72, 4.4, 0.75], [0.72, 1.72, 1.89], [2.15, 2.23, 28.1], [0.72, 10.8, 0.75], [0.72, 8.12, 1.89], [2.15, 8.63, 28.1], [3.58, 10.8, 0.75], [3.58, 8.12, 1.89], [5.01, 8.63, 28.1], [-0.72, 12.58, 1.6], [-2.15, 10.45, 27.23], [-2.15, 6.72, 28.5], [2.15, 6.18, 1.6], [0.72, 4.04, 27.23], [0.72, 0.32, 28.5], [2.15, 12.58, 1.6], [0.72, 10.45, 27.23], [0.72, 6.72, 28.5], [5.01, 12.58, 1.6], [3.58, 10.45, 27.23], [3.58, 6.72, 28.5], [-2.15, 11.94, 3.39], [-2.16, 9.39, 4.58], [-2.16, 6.82, 5.87], [-2.17, 10.66, 7.18], [-2.18, 8.11, 8.44], [-2.18, 11.96, 9.74], [-2.21, 9.37, 11.03], [-2.16, 6.81, 12.31], [-2.17, 10.57, 13.68], [-0.69, 8.44, 15.16], [-0.63, 11.2, 16.29], [-0.7, 7.29, 17.8], [-0.7, 9.83, 19.02], [-0.69, 12.4, 20.3], [-0.71, 8.55, 21.58], [-0.7, 11.09, 22.86], [-0.71, 7.25, 24.16], [-0.71, 9.8, 25.39], [-0.71, 12.37, 26.73], [0.71, 5.54, 3.39], [0.71, 2.99, 4.58], [0.7, 0.42, 5.87], [0.7, 4.26, 7.18], [0.7, 1.71, 8.44], [0.7, 5.56, 9.75], [0.7, 2.99, 11.02], [0.6, 0.42, 12.17], [0.69, 4.19, 13.66], [1.76, 0.02, 14.43], [2.17, 4.77, 16.34], [2.12, 0.86, 17.73], [2.18, 3.45, 19.01], [2.17, 6.0, 20.29], [2.16, 2.15, 21.58], [2.16, 4.69, 22.85], [2.16, 0.84, 24.16], [2.15, 3.4, 25.39], [2.15, 5.97, 26.73], [0.71, 11.94, 3.39], [0.7, 9.39, 4.58], [0.7, 6.82, 5.87], [0.69, 10.66, 7.17], [0.68, 8.12, 8.43], [0.68, 11.95, 9.73], [0.69, 9.4, 10.97], [0.72, 6.84, 12.29], [0.64, 10.52, 13.66], [2.2, 8.46, 15.17], [2.21, 11.06, 16.44], [2.17, 7.31, 17.81], [2.18, 9.82, 19.0], [2.17, 12.4, 20.29], [2.17, 8.55, 21.59], [2.16, 11.09, 22.86], [2.16, 7.25, 24.16], [2.15, 9.8, 25.39], [2.15, 12.37, 26.73], [3.58, 11.94, 3.39], [3.57, 9.39, 4.58], [3.56, 6.83, 5.87], [3.57, 10.66, 7.17], [3.56, 8.12, 8.41], [3.55, 11.96, 9.74], [3.55, 9.42, 10.97], [3.55, 6.83, 12.29], [3.57, 10.63, 13.7], [5.16, 8.36, 15.19], [5.03, 11.13, 16.3], [5.07, 7.26, 17.76], [5.04, 9.84, 19.0], [5.03, 12.4, 20.29], [5.04, 8.55, 21.58], [5.03, 11.09, 22.86], [5.03, 7.25, 24.16], [5.02, 9.8, 25.39], [5.01, 12.37, 26.73], [-0.72, 10.02, 2.64], [-0.72, 7.52, 3.92], [-0.74, 11.29, 5.27], [-0.74, 8.73, 6.49], [-0.74, 12.6, 7.81], [-0.75, 10.05, 9.1], [-0.74, 7.48, 10.37], [-0.76, 11.26, 11.68], [-0.74, 8.72, 12.81], [-2.11, 9.24, 17.07], [-2.09, 11.73, 18.33], [-2.15, 7.93, 19.65], [-2.13, 10.49, 20.91], [-2.14, 6.61, 22.23], [-2.14, 9.15, 23.51], [-2.14, 11.74, 24.8], [-2.14, 7.92, 26.1], [2.14, 3.61, 2.64], [2.14, 1.11, 3.92], [2.14, 4.88, 5.27], [2.13, 2.32, 6.49], [2.12, 6.2, 7.81], [2.12, 3.64, 9.12], [2.12, 1.05, 10.39], [2.13, 4.88, 11.7], [2.06, 2.24, 13.02], [2.16, 6.09, 14.08], [-0.68, -0.29, 14.09], [0.75, 2.85, 17.06], [0.74, 5.33, 18.35], [0.75, 1.52, 19.62], [0.74, 4.09, 20.91], [0.74, 0.2, 22.23], [0.73, 2.75, 23.5], [0.72, 5.33, 24.8], [0.72, 1.51, 26.1], [2.14, 10.02, 2.64], [2.14, 7.52, 3.93], [2.14, 11.28, 5.26], [2.13, 8.73, 6.48], [2.13, 12.58, 7.8], [2.12, 10.04, 9.06], [2.13, 7.5, 10.35], [2.11, 11.3, 11.72], [2.15, 8.79, 12.82], [3.55, 13.07, 15.97], [0.73, 6.69, 16.03], [0.71, 9.24, 17.06], [0.74, 11.7, 18.37], [0.74, 7.93, 19.68], [0.74, 10.48, 20.92], [0.73, 6.62, 22.23], [0.73, 9.15, 23.5], [0.72, 11.73, 24.8], [0.72, 7.91, 26.1], [5.01, 10.02, 2.64], [5.0, 7.52, 3.92], [5.0, 11.28, 5.27], [5.0, 8.73, 6.48], [4.99, 12.59, 7.82], [5.0, 10.06, 9.11], [4.95, 7.5, 10.32], [4.98, 11.3, 11.7], [4.96, 8.74, 12.84], [5.06, 12.51, 14.07], [3.58, 6.68, 16.02], [3.66, 9.18, 17.06], [3.6, 11.74, 18.34], [3.62, 7.93, 19.67], [3.6, 10.49, 20.91], [3.6, 6.61, 22.23], [3.6, 9.15, 23.51], [3.59, 11.74, 24.8], [3.59, 7.91, 26.1], [-3.48, 8.69, 15.35]], "top_of_the_easiest_route_A": [[-2.15, 10.8, 0.75], [-2.15, 8.12, 1.89], [-0.72, 8.63, 28.1], [0.72, 4.4, 0.75], [0.72, 1.72, 1.89], [2.15, 2.23, 28.1], [0.72, 10.8, 0.75], [0.72, 8.12, 1.89], [2.15, 8.63, 28.1], [3.58, 10.8, 0.75], [3.58, 8.12, 1.89], [5.01, 8.63, 28.1], [-0.72, 12.58, 1.6], [-2.15, 10.45, 27.23], [-2.15, 6.72, 28.5], [2.15, 6.18, 1.6], [0.72, 4.04, 27.23], [0.72, 0.32, 28.5], [2.15, 12.58, 1.6], [0.72, 10.45, 27.23], [0.72, 6.72, 28.5], [5.01, 12.58, 1.6], [3.58, 10.45, 27.23], [3.58, 6.72, 28.5], [-2.15, 11.94, 3.38], [-2.15, 9.38, 4.57], [-2.15, 6.82, 5.86], [-2.15, 10.64, 7.16], [-2.15, 8.1, 8.43], [-2.17, 11.93, 9.74], [-2.19, 9.38, 11.0], [-2.13, 6.76, 12.16], [-2.12, 10.66, 13.71], [-0.37, 8.57, 15.33], [-0.7, 11.17, 16.34], [-0.68, 7.28, 17.8], [-0.74, 9.82, 18.98], [-0.72, 12.38, 20.29], [-0.72, 8.54, 21.6], [-0.73, 11.08, 22.86], [-0.71, 7.24, 24.17], [-0.72, 9.8, 25.4], [-0.72, 12.37, 26.73], [0.72, 5.53, 3.38], [0.71, 2.98, 4.57], [0.7, 0.42, 5.86], [0.72, 4.25, 7.16], [0.7, 1.7, 8.41], [0.72, 5.55, 9.73], [0.69, 2.98, 10.93], [0.69, 0.39, 12.23], [0.65, 4.32, 13.72], [1.28, 1.21, 15.4], [2.13, 4.62, 16.3], [2.17, 0.85, 17.84], [2.16, 3.39, 18.98], [2.15, 5.98, 20.3], [2.15, 2.12, 21.58], [2.15, 4.68, 22.86], [2.15, 0.83, 24.16], [2.15, 3.4, 25.4], [2.15, 5.97, 26.73], [0.71, 11.94, 3.39], [0.71, 9.39, 4.58], [0.72, 6.82, 5.86], [0.7, 10.65, 7.17], [0.72, 8.1, 8.43], [0.7, 11.93, 9.72], [0.72, 9.39, 10.98], [0.68, 6.81, 12.36], [0.72, 10.61, 13.64], [2.16, 8.41, 15.21], [2.16, 11.2, 16.28], [2.12, 7.27, 17.83], [2.17, 9.84, 19.08], [2.15, 12.38, 20.32], [2.15, 8.54, 21.6], [2.15, 11.08, 22.87], [2.15, 7.24, 24.16], [2.15, 9.8, 25.4], [2.15, 12.37, 26.73], [3.58, 11.94, 3.39], [3.57, 9.39, 4.58], [3.57, 6.82, 5.86], [3.57, 10.65, 7.16], [3.56, 8.1, 8.43], [3.58, 11.95, 9.69], [3.58, 9.38, 10.97], [3.61, 6.82, 12.32], [3.59, 10.62, 13.62], [4.73, 8.59, 15.2], [5.0, 11.08, 16.4], [5.03, 7.24, 17.74], [5.01, 9.82, 19.03], [5.02, 12.38, 20.3], [5.02, 8.53, 21.6], [5.03, 11.08, 22.87], [5.01, 7.24, 24.16], [5.02, 9.8, 25.4], [5.01, 12.37, 26.73], [-0.72, 10.02, 2.64], [-0.72, 7.51, 3.92], [-0.72, 11.28, 5.26], [-0.72, 8.71, 6.48], [-0.74, 12.58, 7.8], [-0.73, 10.02, 9.09], [-0.69, 7.47, 10.38], [-0.75, 11.26, 11.7], [-0.72, 8.78, 12.86], [-2.2, 9.14, 16.94], [-2.14, 11.71, 18.34], [-2.12, 7.9, 19.69], [-2.15, 10.47, 20.89], [-2.14, 6.59, 22.24], [-2.15, 9.14, 23.52], [-2.15, 11.73, 24.8], [-2.15, 7.91, 26.11], [2.15, 3.61, 2.64], [2.14, 1.11, 3.92], [2.15, 4.87, 5.26], [2.14, 2.31, 6.47], [2.15, 6.17, 7.8], [2.15, 3.63, 9.07], [2.12, 1.06, 10.33], [2.12, 4.89, 11.72], [1.95, 2.38, 12.87], [2.2, 6.11, 14.07], [-0.56, -0.15, 14.22], [0.66, 2.76, 17.11], [0.74, 5.28, 18.36], [0.7, 1.48, 19.66], [0.73, 4.06, 20.91], [0.71, 0.19, 22.23], [0.72, 2.74, 23.51], [0.72, 5.33, 24.8], [0.72, 1.51, 26.1], [2.15, 10.02, 2.64], [2.15, 7.52, 3.92], [2.14, 11.28, 5.26], [2.14, 8.72, 6.49], [2.13, 12.58, 7.78], [2.14, 10.04, 9.09], [2.14, 7.46, 10.39], [2.16, 11.27, 11.65], [2.15, 8.72, 12.84], [2.17, 12.46, 13.99], [0.73, 6.55, 16.0], [0.83, 9.33, 17.15], [0.72, 11.71, 18.38], [0.71, 7.94, 19.7], [0.7, 10.47, 20.94], [0.72, 6.61, 22.24], [0.72, 9.15, 23.52], [0.71, 11.73, 24.8], [0.72, 7.91, 26.1], [5.01, 10.02, 2.64], [5.01, 7.52, 3.92], [5.01, 11.28, 5.26], [5.0, 8.73, 6.48], [5.02, 12.58, 7.79], [5.0, 10.04, 9.06], [4.98, 7.44, 10.35], [5.03, 11.26, 11.63], [5.02, 8.78, 12.84], [3.66, 13.06, 15.99], [3.49, 6.62, 16.05], [3.54, 9.2, 17.15], [3.57, 11.72, 18.34], [3.59, 7.92, 19.69], [3.6, 10.48, 20.96], [3.58, 6.6, 22.23], [3.59, 9.14, 23.52], [3.58, 11.73, 24.8], [3.58, 7.91, 26.1], [-2.32, 8.02, 14.27]]}, "notes_on_the_results": {"doubts": ["For Si in place of Ni, with one Ni vacancy, at the boundary: its lowest form has an atom on another element's site, and might come apart. Such forms weren't sought systematically, so other cells may have one that was missed. In r²SCAN, at the relaxations' settings, it lies 0.07 eV under the lowest relaxed form with none, from which its barriers would be that much lower.", "For Si in place of Ni, with one Ni vacancy, at the boundary: its route along [001] passes a form with an atom on another element's site, and such routes weren't sought systematically.", "For Si in place of Ni, with one Ni vacancy, at the boundary: its route along [1-20] passes a form with an atom on another element's site, and such routes weren't sought systematically.", "For Si in place of Ni, with one Ni vacancy, in the perfect crystal: its lowest form has an atom on another element's site, and might come apart. Such forms weren't sought systematically, so other cells may have one that was missed. In r²SCAN, at the relaxations' settings, it lies 0.13 eV under the lowest relaxed form with none, from which its barriers would be that much lower.", "For Si in place of Ni, with one Ni vacancy, in the perfect crystal: its route in any direction passes a form with an atom on another element's site, and such routes weren't sought systematically."]}, "run_times": ["search for forms and paths on the learned potential PET-MAD, 2 runs (127 to 175 atoms): 34 to 6,238 s each on 16 vCPUs (AMD EPYC, AMD EPYC 9755).", "r²SCAN relaxations of forms, paths and saddles in the DFT code, 15 runs (127 to 175 atoms): 9 to 85 s each on one H100.", "force constants on the learned potential PET-MAD, from which DFT's optimiser starts, 12 runs (127 to 175 atoms): 29 to 197 s each on 8 vCPUs (AMD EPYC, AMD EPYC 9755, Intel Xeon).", "search for forms and paths on the learned potential PET-MAD, 11 runs (127 to 175 atoms): 2 to 1,146 s each on 8 vCPUs (AMD EPYC, AMD EPYC 9755, Intel Xeon).", "r²SCAN single point, with a search for lower electronic states, in the DFT code, 17 runs (127 to 175 atoms): 32 to 60 s each on one H100.", "PBEsol stresses of the perfect crystal, for its lattice, in the DFT code (2 atoms): 5 s on 16 vCPUs (AMD EPYC).", "PBEsol single point, with a search for lower electronic states, in the DFT code, 7 runs (127 to 175 atoms): 21 to 29 s each on one H100.", "RPBE stresses of the perfect crystal, for its lattice, in the DFT code (2 atoms): 7 s on 16 vCPUs (AMD EPYC).", "RPBE single point, with a search for lower electronic states, in the DFT code, 8 runs (127 to 175 atoms): 18 to 36 s each on one H100.", "r²SCAN single point, with a search for lower electronic states, in the DFT code, 2 runs (128 to 176 atoms): 32 to 52 s each on one H200.", "PBEsol single point, with a search for lower electronic states, in the DFT code, 2 runs (128 to 176 atoms): 24 to 26 s each on one H200.", "RPBE single point, with a search for lower electronic states, in the DFT code (176 atoms): 27 s on one H200.", "r²SCAN relaxations of forms, paths and saddles in the DFT code, 5 runs (127 atoms): 175 to 1,361 s each on 8 vCPUs (AMD EPYC, Intel Xeon).", "r²SCAN single point, with a search for lower electronic states, in the DFT code, 3 runs (127 atoms): 204 to 455 s each on 16 vCPUs (AMD EPYC, Intel Xeon).", "PBEsol single point, with a search for lower electronic states, in the DFT code (127 atoms): 64 s on 16 vCPUs (AMD EPYC).", "RPBE single point, with a search for lower electronic states, in the DFT code (127 atoms): 53 s on 16 vCPUs (AMD EPYC)."]}